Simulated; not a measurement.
{"series": "Adsorption of the hydrides of group 15 on bare β-Ga₂O₃(010)", "what_changes": "the element", "about": "These values are gathered from the members' own records, and the series may have further members that aren't given here. A pair of members is compared in the methods that have both. The methods disagree on it if two put it in opposite orders, each by more than any stated margin, and it's otherwise too close to tell if one is within that margin. Signs are counted likewise. A percentage is null where the mean size is within the margin. Agreement between methods doesn't show that they're right.", "quantities": [{"quantity": "adsorption energy, in eV", "methods_and_checks": ["Plane-wave PAW DFT, with one adsorbate in a periodic slab's cell. A learned potential proposed the poses, r²SCAN+rVV10 relaxed the best, and the other functionals took its lowest structure, which they relaxed again on metals and left as it was elsewhere, so another form may be lower in them. Each value is for the lowest structure found in which the adsorbate stays whole, counted from the clean slab and the free adsorbate, and is negative for binding. A member that reacted in every start, or in effect in its lowest structure, is missing. Reactions weren't searched for and no barrier was calculated, so a member with no remark on a lower product may be only metastable too. Members can also differ in their cell, as each one's coverage shows, and unlike surfaces in their slab's thickness and in how fully they're ended."], "members": [{"member": "NH3", "note": "0.7 per nm²; N bonded to the surface's Ga at 2.00 Å, hydrogen-bonded; counted from a metastable form of the clean slab", "r²SCAN+rVV10": -2.01, "rev-vdW-DF2": -1.82, "RPBE-D3": -1.67, "HSE06-D3": -1.96, "ωB97M-V": -1.96}, {"member": "PH3", "note": "0.7 per nm²; P bonded to the surface's Ga at 2.42 Å; counted from a metastable form of the clean slab; its class is unchecked against measurements", "r²SCAN+rVV10": -1.25, "rev-vdW-DF2": -1.09, "RPBE-D3": -1.03, "HSE06-D3": -1.28, "ωB97M-V": -1.17}, {"member": "AsH3", "note": "0.7 per nm²; As bonded to the surface's Ga at 2.52 Å; counted from a metastable form of the clean slab; the search also met a lower product of a reaction, at -2.36 eV in r²SCAN+rVV10; its class is unchecked against measurements", "r²SCAN+rVV10": -1.05, "rev-vdW-DF2": -0.87, "RPBE-D3": -0.85, "HSE06-D3": -1.12, "ωB97M-V": -1.01}], "agreement": {"margin": 0.05, "all methods": {"on_each_member's_sign": {"agree": 3, "disagree": 0}, "on_each_pair's_order": {"agree": 3, "disagree": 0}}, "rev-vdW-DF2 against r²SCAN+rVV10": {"on_each_member's_sign": {"agree": 3, "disagree": 0}, "on_each_pair's_order": {"agree": 3, "disagree": 0}, "mean_difference": 0.177, "mean_absolute_difference_as_percent_of_the_mean_size": 12.3, "mean_absolute_difference_in_changes_between_members_as_percent_of_their_mean_size": 3.1}, "RPBE-D3 against r²SCAN+rVV10": {"on_each_member's_sign": {"agree": 3, "disagree": 0}, "on_each_pair's_order": {"agree": 3, "disagree": 0}, "mean_difference": 0.253, "mean_absolute_difference_as_percent_of_the_mean_size": 17.6, "mean_absolute_difference_in_changes_between_members_as_percent_of_their_mean_size": 14.6}, "HSE06-D3 against r²SCAN+rVV10": {"on_each_member's_sign": {"agree": 3, "disagree": 0}, "on_each_pair's_order": {"agree": 3, "disagree": 0}, "mean_difference": -0.0167, "mean_absolute_difference_as_percent_of_the_mean_size": 3.5, "mean_absolute_difference_in_changes_between_members_as_percent_of_their_mean_size": 12.5}, "ωB97M-V against r²SCAN+rVV10": {"on_each_member's_sign": {"agree": 3, "disagree": 0}, "on_each_pair's_order": {"agree": 3, "disagree": 0}, "mean_difference": 0.0567, "mean_absolute_difference_as_percent_of_the_mean_size": 3.9, "mean_absolute_difference_in_changes_between_members_as_percent_of_their_mean_size": 4.2}}}]}